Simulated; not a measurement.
{"film": "amorphous In–Ga–Zn oxide (In:Ga:Zn = 5:1:3)", "defect": "one H in an oxygen vacancy", "series": "Single H atoms in oxygen vacancies in amorphous In–Ga–Zn oxide (In:Ga:Zn = 5:1:3), from site to site", "method": "Plane-wave PAW DFT in our DFT code, at the one k-point (¼, ¼, ¼) and at the film's own fixed lattice. r²SCAN found the structures, with the middle of a smooth cutoff at 330 eV in the searches and then at 540 eV. HSE06, DD-PBE0 and HISS are single points at those structures, at 510 eV. DD-PBE0 has 1/ε∞ = 0.255 of exact exchange, by the film's calculated ε∞, and HISS is a double range-separated hybrid. An even number of electrons was relaxed without spin, and then tested for a lower magnetic state in r²SCAN, but in the hybrids only at saddles with a narrow gap. \"HSE06, relaxed\" is no single point, but has each structure converged again in HSE06. At each charge DFT relaxed starting structures about the site, and for a full shell that stayed there a learned potential proposed more. The lowest form at the site was taken, which needn't be the lowest in the cell. Where hops were searched, it then settled, step by step, into any lower minimum that it reaches with its electrons kept, either over less than 0.2 eV or, if that minimum is no hop away, by a way no higher than its lowest hop. Values are for the settled form unless they say otherwise. Only forms with the H on metal were searched, and a hydroxyl beside trapped electrons may lie lower. Further electrons count as the defect's if a metal within 4.2 Å of the H has a good share of them, so their trap may be a new bond beside it. Some starts at −1 moved metals or an O by 1 to 3 Å to make room for one, and how fast such a form arises is unknown. The learned potential followed up only the first round of those starts, and only where that gave a new or lower form. A hop moves an O or H by over 1.5 Å to another site, or changes what an H is bonded to. It keeps any trapped electrons at every minimum and saddle on its way, and in r²SCAN has a barrier back of at least 0.15 eV. Its barrier is r²SCAN's highest saddle over the start, with no zero-point energy or correction for images. Where it has several, those within 0.1 eV of that one were tested too, and some lower ones, as where its prefactor is large. Its rate adds the waiting time over any of them that lengthens the wait by a quarter or more in some method. An untested one may still be the slowest. A rate is along that one way, and counts no time in any minimum but the start. A hop's end may fall further. A single hop may be undone, so these aren't the activation energies of diffusion. Climbing-image nudged elastic bands (NEBs) ran towards the likeliest neighbouring minima. A saddle was sought at each hump, and any that converged was relaxed down both sides, until saddles, or NEBs with no hump, joined the two ends, or a few rounds had run. The lowest hops found are given, with each sort of end in turn. Rates are from harmonic transition-state theory with quantum modes and no thermal expansion, times Skodje and Truhlar's tunnelling factor for a parabolic barrier. A prefactor is one saddle's rate divided by exp(−barrier/kT), so it includes the zero-point energy, which the barrier leaves out. Every method's rate has r²SCAN's prefactor, in which any other mode within 15 cm⁻¹ of zero counts as 15. The modes are the whole cell's, at the lower cutoff. Structures and charges are r²SCAN's. In, Ga and Zn count as bonded to O within 2.65, 2.35 and 2.5 Å, and to H within 2.45, 2.2 and 2.25. A bond to O is broken or made if it passes that by 0.15 Å on both sides. Coordinates are in Å from the O, the vacant site, the H or the middle of two H.", "film's_making": "The film is modelled by 6 cubic, periodic and stoichiometric cells of 168 atoms, with no surface and no hydrogen of their own. A learned potential cooled each from a melt, at 10 K/ps from 1,900 to 700 K, at no pressure. 2 more of this film's cells were dropped for beginning to crystallise. r²SCAN relaxed the cells to zero pressure, though a cube keeps a shear stress of about 1 GPa, and aged them: it put a vacancy (neutral, and +2) or a proton at each O, or a hydride beside each metal atom, relaxed, undid that and relaxed again, and kept any form that was over 0.04 eV lower with no O–O or metal–metal bond. A wider search can still find lower ones. A sputtered or ALD film isn't made so, and its structure may differ.", "known_errors": "At 34 sites r²SCAN's search was repeated with twice the effort and another seed. Of their 50 lowest barriers, 37 stayed within 0.05 eV. The rest moved by a median of 24%, and three several-fold, mostly as the defect began in another form. At the full cutoff and with opposite finite differences, 12 hops' r²SCAN prefactors moved by 0.08 of a decade (root mean square; 20%), but the harmonic approximation itself wasn't tested. Converged again in cells eight times as large, in r²SCAN at the lower cutoff, 61 barriers moved by 0.10 eV (root mean square; 12% of their mean), and most where the defect rearranges the film widely. Nine more had saddles whose filled level lay over r²SCAN's conduction edge or within 0.3 eV of it, and at least four of those ionised. Even with their electrons kept at the defect, the nine fell by 25% on average (17% in HSE06 at those structures), and two by over 75%. At the same structures, 31 r²SCAN barriers differed in VASP by 0.05 eV (root mean square; 6%). Against the RPA at the same structures, 36 barriers of defects with H were on average 12% lower in r²SCAN, and 7 to 8% in HSE06 and DD-PBE0, while HISS's scattered by 12%. For 24 of bare vacancies, the root mean square difference was 5% in HSE06 and DD-PBE0, 10% in r²SCAN and 14% in HISS.", "lab_check": "We found no measured barrier or rate that is known to be this defect's, so these values are unchecked. Models of films' anneals and transistors' drift that were built on like calculations have missed their tests against measurements.", "cell": {"atoms": "In40 Ga8 Zn24 O96", "side_Å": 13.02, "film's_density_g/cm³": 6.31}, "site": "cell 4, site 110 (In3Zn), an O that was chosen at random, apart from its cell's others", "charges": [{"charge": "+1", "start": {"vacant_O_site_in_the_perfect_film": {"its_metals_(and_how_many_O_each_has)": "Zn at 2.10 Å (4 O), In at 2.10 Å (5 O), In at 2.12 Å (5 O), In at 2.33 Å (6 O)", "Bader_charge_e": -1.31, "electron's_potential_energy_over_the_mean_at_O_eV": -0.1}, "hydrogen_is": "H on metal", "hydrogen": [{"nearest_O_Å": 2.787, "its_metals": "In at 1.85 Å (4 O), In at 2.17 Å (5 O)", "Bader_charge_e": -0.47}]}, "search": "65 relaxations at neighbouring places, 49 NEBs and 51 saddles", "ionising": "It can give electrons to the conduction band, as it becomes a hydroxyl. In r²SCAN the lowest such way found has its top 1.11 eV over the start. That is only an upper bound, and has no rate, since the band lies well over its true edge at this k-point.", "hops": [{"hop": "from H on metal to a hydroxyl", "saddles_on_the_way": 1, "H_moves_Å": [2.75], "film's_change": {"furthest_move": "In by 0.83 Å", "move_over_0.5_Å": "1 In and 1 O", "bonds_broken": "1 In–O", "bonds_made": "1 In–O"}, "saddle": {"its_unstable_mode_moves_most": "H", "hydrogen": [{"nearest_O_Å": 1.49, "its_metals": "In at 2.02 Å (4 O), In at 2.34 Å (5 O)", "Bader_charge_e": -0.05}], "atoms_within_3.5_Å_of_the_moving_H_xyz": "H 0.00 0.00 0.00; O 1.34 -0.50 0.41; In -1.33 0.42 -1.45; In 0.86 -1.85 -1.15; Zn -0.41 1.98 1.55; O 0.19 -0.56 -2.70; O 0.96 2.56 0.45; O -0.64 0.41 2.67; In -1.84 -1.28 1.83; In 0.98 -0.89 2.66; O -0.16 -2.47 1.91; O -0.68 2.62 -1.90; O -0.65 -3.23 -0.86", "imaginary_wavenumber_cm⁻¹": 1263}, "end": {"hydrogen_is": "a hydroxyl", "hydrogen": [{"nearest_O_Å": 0.999, "next_O_Å": 1.7, "between_those_O_Å": 2.69, "nearest_O's_metals": "In at 2.15 Å (5 O), In at 2.18 Å (6 O), In at 2.65 Å (5 O)", "Bader_charge_e": 0.63}], "trapped_electrons": {"of_the_highest_filled_level": "In with 4 O has 18% (and gains 0.55 e), In with 4 O has 17% (and gains 0.56 e)", "closest_of_those_metals": "In–In at 2.90 Å, against 3.73 in the perfect film"}}, "end_over_the_start_eV": {"r²SCAN": -1.16, "HSE06": -1.3, "DD-PBE0": -1.3, "HISS": -1.22, "HSE06, relaxed": -1.3}, "barrier_eV": {"r²SCAN": 0.98, "HSE06": 1.0, "DD-PBE0": 1.01, "HISS": 1.2, "HSE06, relaxed": 1.0}, "barrier's_range_across_methods": {"eV": 0.22, "percent_of_their_mean": 21}, "zero-point_change_eV": -0.07, "rates": {"100 °C": {"prefactor_THz": 290.0, "log10_of_the_rate_per_second": {"r²SCAN": 1.2, "HSE06": 1.0, "DD-PBE0": 0.8, "HISS": -1.8, "HSE06, relaxed": 0.9}, "range_in_decades": 3.0, "H's_rate_over_D's": 3.6}, "250 °C": {"prefactor_THz": 100.0, "log10_of_the_rate_per_second": {"r²SCAN": 4.6, "HSE06": 4.4, "DD-PBE0": 4.3, "HISS": 2.4, "HSE06, relaxed": 4.4}, "range_in_decades": 2.1, "H's_rate_over_D's": 2.1}, "400 °C": {"prefactor_THz": 70.0, "log10_of_the_rate_per_second": {"r²SCAN": 6.5, "HSE06": 6.4, "DD-PBE0": 6.3, "HISS": 4.9, "HSE06, relaxed": 6.4}, "range_in_decades": 1.7, "H's_rate_over_D's": 1.8}}}, {"hop": "from H on metal to a hydroxyl", "saddles_on_the_way": 6, "H_moves_Å": [2.12], "film's_change": {"furthest_move": "O by 2.29 Å", "move_over_0.5_Å": "10 O, 2 Zn and 3 In", "bonds_broken": "4 In–O and 4 Zn–O", "bonds_made": "5 In–O and 5 Zn–O"}, "saddle": {"its_unstable_mode_moves_most": "H", "hydrogen": [{"nearest_O_Å": 1.483, "its_metals": "In at 1.92 Å (4 O), In at 2.43 Å (5 O)", "Bader_charge_e": -0.01}], "atoms_within_3.5_Å_of_the_moving_H_xyz": "H 0.00 0.00 0.00; O -0.80 0.78 -0.98; In 0.44 -1.24 1.41; In 0.73 0.26 -2.31; O -0.12 2.19 1.74; In -0.24 2.85 -0.35; O -1.16 -2.56 0.72; O -1.34 -0.55 2.56; O -0.29 -1.82 -2.43; Zn 1.83 1.64 1.96; In -2.09 1.41 1.92; O 1.42 2.29 -1.67; O -3.29 0.03 0.87; O 2.48 -0.79 -2.20; In -3.13 1.03 -1.16", "imaginary_wavenumber_cm⁻¹": 1114}, "end": {"hydrogen_is": "a hydroxyl", "hydrogen": [{"nearest_O_Å": 0.976, "next_O_Å": 2.44, "between_those_O_Å": 3.39, "nearest_O's_metals": "In at 2.16 Å (5 O), In at 2.33 Å (6 O), In at 2.48 Å (6 O)", "Bader_charge_e": 0.56}], "trapped_electrons": {"of_the_highest_filled_level": "In with 4 O has 25% (and gains 0.75 e)"}}, "end_over_the_start_eV": {"r²SCAN": 0.24, "HSE06": 0.25, "DD-PBE0": 0.29, "HISS": 0.48, "HSE06, relaxed": 0.18}, "barrier_eV": {"r²SCAN": 1.13, "HSE06": 1.16, "DD-PBE0": 1.18, "HISS": 1.33, "HSE06, relaxed": 1.15}, "barrier's_range_across_methods": {"eV": 0.19, "percent_of_their_mean": 16}, "zero-point_change_eV": -0.03, "rates": {"100 °C": {"prefactor_THz": 150.0, "log10_of_the_rate_per_second": {"r²SCAN": -1.1, "HSE06": -1.5, "DD-PBE0": -1.7, "HISS": -3.7, "HSE06, relaxed": -1.4}, "range_in_decades": 2.6, "H's_rate_over_D's": 2.7}, "250 °C": {"prefactor_THz": 79.0, "log10_of_the_rate_per_second": {"r²SCAN": 3.0, "HSE06": 2.7, "DD-PBE0": 2.6, "HISS": 1.1, "HSE06, relaxed": 2.8}, "range_in_decades": 1.9, "H's_rate_over_D's": 1.9}, "400 °C": {"prefactor_THz": 62.0, "log10_of_the_rate_per_second": {"r²SCAN": 5.3, "HSE06": 5.1, "DD-PBE0": 5.0, "HISS": 3.9, "HSE06, relaxed": 5.2}, "range_in_decades": 1.5, "H's_rate_over_D's": 1.7}}, "notes": ["At the end, in r²SCAN, the highest filled level lies over the conduction edge or within 0.3 eV of it, so in a larger cell the band may take its electrons."]}, {"hop": "H moves among the metals", "saddles_on_the_way": 2, "H_moves_Å": [3.42], "film's_change": {"furthest_move": "O by 0.91 Å", "move_over_0.5_Å": "2 O and 1 In", "bonds_broken": "1 In–O and 1 Ga–O", "bonds_made": "1 In–O and 1 Zn–O"}, "saddle": {"its_unstable_mode_moves_most": "H", "hydrogen": [{"nearest_O_Å": 2.505, "its_metals": "In at 1.86 Å (4 O)", "Bader_charge_e": -0.45}], "atoms_within_3.5_Å_of_the_moving_H_xyz": "H 0.00 0.00 0.00; In 0.60 -1.63 -0.65; Ga -1.24 -0.86 1.84; O 0.19 -1.99 1.50; O -0.28 0.60 2.54; O 0.92 -0.42 -2.43; O 0.24 2.41 -1.33; O -2.29 1.50 0.69; O -1.38 -2.41 -1.05; In 1.48 -0.67 2.53; Zn -0.73 0.19 -3.09; In -3.01 -0.88 -0.88; In -0.93 2.61 1.80; O -2.42 0.60 -2.21; O -2.94 -1.07 1.16; In 1.91 1.62 -2.25; In -1.93 2.54 -1.26; O 2.61 -2.21 -0.40", "imaginary_wavenumber_cm⁻¹": 259}, "end": {"hydrogen_is": "H on metal", "hydrogen": [{"nearest_O_Å": 2.487, "its_metals": "Ga at 1.69 Å (4 O), In at 2.16 Å (5 O)", "Bader_charge_e": -0.48}]}, "end_over_the_start_eV": {"r²SCAN": 1.38, "HSE06": 1.48, "DD-PBE0": 1.48, "HISS": 1.69, "HSE06, relaxed": 1.47}, "barrier_eV": {"r²SCAN": 1.75, "HSE06": 1.84, "DD-PBE0": 1.84, "HISS": 2.06, "HSE06, relaxed": 1.82}, "barrier's_range_across_methods": {"eV": 0.31, "percent_of_their_mean": 17}, "zero-point_change_eV": -0.07, "rates": {"100 °C": {"prefactor_THz": 970.0, "log10_of_the_rate_per_second": {"r²SCAN": -8.7, "HSE06": -9.8, "DD-PBE0": -9.9, "HISS": -12.9, "HSE06, relaxed": -9.6}, "range_in_decades": 4.2, "H's_rate_over_D's": 1.3}, "250 °C": {"prefactor_THz": 790.0, "log10_of_the_rate_per_second": {"r²SCAN": -2.0, "HSE06": -2.8, "DD-PBE0": -2.9, "HISS": -5.0, "HSE06, relaxed": -2.7}, "range_in_decades": 3.0, "H's_rate_over_D's": 1.3}, "400 °C": {"prefactor_THz": 720.0, "log10_of_the_rate_per_second": {"r²SCAN": 1.8, "HSE06": 1.1, "DD-PBE0": 1.1, "HISS": -0.6, "HSE06, relaxed": 1.2}, "range_in_decades": 2.3, "H's_rate_over_D's": 1.3}}}]}], "note_on_the_runs": "A run of rough relaxations has up to four, with the time of all and the steps of the longest.", "run_times": ["rough r²SCAN relaxations of a search, in our DFT code, 22 runs (168 atoms): 224 to 822 s each on 8 vCPUs (AMD EPYC, Intel Xeon).", "rough r²SCAN bands, with their saddles and descents, in our DFT code, 49 runs (168 atoms): 92 to 1,264 s each on 8 vCPUs (AMD EPYC, Intel Xeon).", "r²SCAN saddle search and single point, in our DFT code, 4 runs (168 atoms): 199 to 218 s each on 8 vCPUs (AMD EPYC).", "single points in HSE06, DD-PBE0, HISS, with the search for lower states, in our DFT code, 6 runs (168 atoms): 652 to 1,261 s each on 16 vCPUs (AMD EPYC, Intel Xeon).", "HSE06 saddle search and single point, in our DFT code, 3 runs (168 atoms): 961 to 1,405 s each on 16 vCPUs (AMD EPYC, Intel Xeon).", "r²SCAN relaxation and single point, in our DFT code, 3 runs (168 atoms): 175 to 358 s each on 8 vCPUs (AMD EPYC).", "HSE06 relaxation and single point, in our DFT code, 3 runs (168 atoms): 469 to 608 s each on 16 vCPUs (AMD EPYC, Intel Xeon).", "the whole cell's rough r²SCAN force constants, by finite differences, in our DFT code, 4 runs (168 atoms): 169 to 187 s each on one H200."]}